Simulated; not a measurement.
{"series": "Wet etching by H₃O⁺ (hydrolysis), with 3 further water molecules: SiF₃ bound to N", "what_changes": "the group that leaves", "about": "These values are gathered from the members' own records, and the series may have further members that aren't given here. A pair of members is compared in the methods that have both. The methods disagree on it if two put it in opposite orders, each by more than any stated margin, and it's otherwise too close to tell if one is within that margin. Signs are counted likewise. A percentage is null where the mean size is within the margin. Agreement between methods doesn't show that they're right.", "quantities": [{"quantity": "the free-energy barrier at 25 °C, in kJ/mol, as the largest rise from the separate reactants, their complex or an intermediate", "methods_and_checks": ["Each cluster is a free molecule, whose name gives the bond that breaks after a dash, or as atoms 1 and 2 of its SMILES, and one step's rate isn't a film's etch rate. The functionals' values are def2-TZVPD single points by PySCF 2.15.1, in SMD water unless another continuum is named, on B3LYP-D4's structures, which a learned potential proposed, and with B3LYP-D4's vibrations. Any CCSD(T) is Psi4 1.11's DLPNO, with MP2's correction to the basis limit and ωB97M-V's solvation. The separate reactants are the cluster alone, and the etchant with its waters, each at 1 mol/L but for water, which is pure. Every method's barrier is along the path whose top is the lowest found by ωB97M-V, though it may start from a minimum beside that path, and every method's highest free energy is on that same path, which needn't be the lowest by the other methods. These calculations missed their check against measurements. ωB97M-V's barriers are 13 kJ/mol (17%) off on average for molecules in water, and order 49 of 53 clearly different pairs rightly, but its differences are about as far off as the measured ones are large. Against films' etch rates it's 27 kJ/mol (30%) off for Si, Ge and their compounds, and 44 (54%) too low for metals' oxides. It orders only 24 of 35 clear pairs of films rightly, and wrongly makes nitride faster than silica in dilute HF, and Ge slower than Si in H₂O₂.", {"for": ["SiF₃–NH₂", "SiF₃–NHSiF₃", "SiF₃–NHSi(CH₃)₃", "SiF₃–NHCH₃", "SiF₃–NHBH₂"], "about": "H₃O⁺ has to stay beside the bond, and one of its own few waters attacks, so its barrier is probably higher than in a bath. "}, "Water's own path also runs in such a bath, so a barrier above water's doesn't mean that this etchant slows the step."], "members": [{"member": "SiF₃–NH₂", "note": "Associative. Its record lists a doubt.", "ωB97M-V": 59.8, "PBE0-D3(BJ)": 55.8, "r²SCAN-D4": 57.5, "LC-ωPBE-D3(BJ)": 66.2}, {"member": "SiF₃–NHSiH₃", "note": "Associative. Its record lists a doubt.", "ωB97M-V": 52.9, "PBE0-D3(BJ)": 54.7, "r²SCAN-D4": 49.0, "LC-ωPBE-D3(BJ)": 55.9, "CCSD(T)": 62.2, "ωB97M-V in C-PCM": 72.3}, {"member": "SiF₃–N(SiH₃)₂", "note": "Associative.", "ωB97M-V": 70.7, "PBE0-D3(BJ)": 66.2, "r²SCAN-D4": 58.8, "LC-ωPBE-D3(BJ)": 65.4, "CCSD(T)": 84.6, "ωB97M-V in C-PCM": 87.1}, {"member": "SiF₃–NHSi(NH₂)₃", "note": "Associative.", "ωB97M-V": 33.6, "PBE0-D3(BJ)": 25.4, "r²SCAN-D4": 22.0, "LC-ωPBE-D3(BJ)": 30.1, "ωB97M-V in C-PCM": 38.8}, {"member": "SiF₃–NHSi(OH)₃", "note": "Associative.", "ωB97M-V": 57.8, "PBE0-D3(BJ)": 53.5, "r²SCAN-D4": 49.9, "LC-ωPBE-D3(BJ)": 56.3, "ωB97M-V in C-PCM": 75.1}, {"member": "SiF₃–NHSiF₃", "note": "Associative.", "PBE0-D3(BJ)": 46.4, "r²SCAN-D4": 41.6, "LC-ωPBE-D3(BJ)": 45.6, "ωB97M-V in C-PCM": 69.0}, {"member": "SiF₃–NHSi(CH₃)₃", "note": "Associative.", "ωB97M-V": 54.8, "PBE0-D3(BJ)": 52.0, "r²SCAN-D4": 51.0, "LC-ωPBE-D3(BJ)": 59.7}, {"member": "SiF₃–NHCH₃", "note": "Associative.", "ωB97M-V": 66.1, "PBE0-D3(BJ)": 57.8, "r²SCAN-D4": 62.2, "LC-ωPBE-D3(BJ)": 70.6, "CCSD(T)": 64.2, "ωB97M-V in C-PCM": 69.0}, {"member": "SiF₃–N(CH₃)₂", "note": "Associative.", "ωB97M-V": 60.9, "PBE0-D3(BJ)": 49.5, "r²SCAN-D4": 56.8, "LC-ωPBE-D3(BJ)": 63.3, "CCSD(T)": 58.8, "ωB97M-V in C-PCM": 63.1}, {"member": "SiF₃–N(CH₃)SiH₃", "note": "Associative.", "ωB97M-V": 62.1, "PBE0-D3(BJ)": 60.2, "r²SCAN-D4": 56.7, "LC-ωPBE-D3(BJ)": 60.5, "ωB97M-V in C-PCM": 74.0}, {"member": "SiF₃–NHBH₂", "note": "Associative.", "PBE0-D3(BJ)": 96.5, "r²SCAN-D4": 89.0, "LC-ωPBE-D3(BJ)": 92.8, "CCSD(T)": 96.8, "ωB97M-V in C-PCM": 113.0}]}, {"quantity": "the path's highest free energy above the separate reactants at 25 °C, in kJ/mol", "methods_and_checks": ["Each cluster is a free molecule, whose name gives the bond that breaks after a dash, or as atoms 1 and 2 of its SMILES, and one step's rate isn't a film's etch rate. The functionals' values are def2-TZVPD single points by PySCF 2.15.1, in SMD water unless another continuum is named, on B3LYP-D4's structures, which a learned potential proposed, and with B3LYP-D4's vibrations. Any CCSD(T) is Psi4 1.11's DLPNO, with MP2's correction to the basis limit and ωB97M-V's solvation. The separate reactants are the cluster alone, and the etchant with its waters, each at 1 mol/L but for water, which is pure. Every method's barrier is along the path whose top is the lowest found by ωB97M-V, though it may start from a minimum beside that path, and every method's highest free energy is on that same path, which needn't be the lowest by the other methods. These calculations missed their check against measurements. ωB97M-V's barriers are 13 kJ/mol (17%) off on average for molecules in water, and order 49 of 53 clearly different pairs rightly, but its differences are about as far off as the measured ones are large. Against films' etch rates it's 27 kJ/mol (30%) off for Si, Ge and their compounds, and 44 (54%) too low for metals' oxides. It orders only 24 of 35 clear pairs of films rightly, and wrongly makes nitride faster than silica in dilute HF, and Ge slower than Si in H₂O₂.", {"for": ["SiF₃–NH₂", "SiF₃–NHSiF₃", "SiF₃–NHSi(CH₃)₃", "SiF₃–NHCH₃", "SiF₃–NHBH₂"], "about": "H₃O⁺ has to stay beside the bond, and one of its own few waters attacks, so its barrier is probably higher than in a bath. "}, "Water's own path also runs in such a bath, so a barrier above water's doesn't mean that this etchant slows the step."], "members": [{"member": "SiF₃–NH₂", "ωB97M-V": 54.3, "PBE0-D3(BJ)": 55.8, "r²SCAN-D4": 49.5, "LC-ωPBE-D3(BJ)": 57.3}, {"member": "SiF₃–NHSiH₃", "ωB97M-V": 52.9, "PBE0-D3(BJ)": 54.7, "r²SCAN-D4": 49.0, "LC-ωPBE-D3(BJ)": 55.9, "CCSD(T)": 62.2, "ωB97M-V in C-PCM": 72.3}, {"member": "SiF₃–N(SiH₃)₂", "ωB97M-V": 70.7, "PBE0-D3(BJ)": 66.2, "r²SCAN-D4": 58.8, "LC-ωPBE-D3(BJ)": 65.4, "CCSD(T)": 84.6, "ωB97M-V in C-PCM": 87.1}, {"member": "SiF₃–NHSi(NH₂)₃", "ωB97M-V": -0.6, "PBE0-D3(BJ)": -4.3, "r²SCAN-D4": -4.2, "LC-ωPBE-D3(BJ)": -0.6, "ωB97M-V in C-PCM": -0.7}, {"member": "SiF₃–NHSi(OH)₃", "ωB97M-V": 57.8, "PBE0-D3(BJ)": 53.5, "r²SCAN-D4": 49.9, "LC-ωPBE-D3(BJ)": 56.3, "ωB97M-V in C-PCM": 75.1}, {"member": "SiF₃–NHSiF₃", "PBE0-D3(BJ)": 46.4, "r²SCAN-D4": 41.6, "LC-ωPBE-D3(BJ)": 45.6, "ωB97M-V in C-PCM": 69.0}, {"member": "SiF₃–NHSi(CH₃)₃", "ωB97M-V": 52.5, "PBE0-D3(BJ)": 52.0, "r²SCAN-D4": 48.6, "LC-ωPBE-D3(BJ)": 53.6}, {"member": "SiF₃–NHCH₃", "ωB97M-V": 45.7, "PBE0-D3(BJ)": 45.1, "r²SCAN-D4": 42.5, "LC-ωPBE-D3(BJ)": 49.8, "CCSD(T)": 43.3, "ωB97M-V in C-PCM": 44.9}, {"member": "SiF₃–N(CH₃)₂", "ωB97M-V": 46.7, "PBE0-D3(BJ)": 49.2, "r²SCAN-D4": 42.6, "LC-ωPBE-D3(BJ)": 52.9, "CCSD(T)": 43.0, "ωB97M-V in C-PCM": 45.9}, {"member": "SiF₃–N(CH₃)SiH₃", "ωB97M-V": 62.1, "PBE0-D3(BJ)": 60.2, "r²SCAN-D4": 56.7, "LC-ωPBE-D3(BJ)": 60.5, "ωB97M-V in C-PCM": 74.0}, {"member": "SiF₃–NHBH₂", "PBE0-D3(BJ)": 96.5, "r²SCAN-D4": 89.0, "LC-ωPBE-D3(BJ)": 92.8, "CCSD(T)": 96.8, "ωB97M-V in C-PCM": 113.0}]}]}